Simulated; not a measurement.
{"formula": "Ba4Cu3In", "space_group": "Pmm2", "property": "Bader charges", "method": {"name": "r²SCAN, with Bader's analysis of the density", "program": "our DFT code", "known_error": "In our tests on over 100 crystals, our DFT code's and VASP's mean charges of an element differed by 0.01 e in the median, and by about 0.3 e at most, in perchlorates, where our DFT code's match a calculation with all the electrons."}, "notes": ["Sites are numbered by element in the order of the structure's list, and are given only where an element's atoms differ by 0.05 e or more.", "A Bader charge is not an oxidation state: in a salt it's usually smaller, and in an alloy it also counts how the atoms share the space.", "Our own script averages the atoms' charges, and gives any maximum of the density on a bond between two like atoms of a non-metal or metalloid to those atoms.", "Electrons between the atoms, as in an electride, count as an atom's unless the density has a maximum there."], "caution": "The crystal's structure or ground state is in some doubt; see the notes after the results.", "structure": {"cell": {"a": 5.022, "b": 4.715, "c": 11.584}, "sites": [["Ba", "1a", 0, 0, 0], ["Ba", "1b", 0, 0.5, 0.3023], ["Ba", "1c", 0.5, 0, 0.4998], ["Ba", "1d", 0.5, 0.5, 0.7773], ["Cu", "1a", 0, 0, 0.6773], ["Cu", "1b", 0, 0.5, 0.5999], ["Cu", "1c", 0.5, 0, 0.2024], ["In", "1d", 0.5, 0.5, 0.0961]], "relaxed_in": "r²SCAN", "starting_structure": "a guess, made by putting other elements into a known structure and scaling its cell"}, "values": {"mean_charges_e": {"Ba": 1.02, "Cu": -0.99, "In": -1.11}, "charges_of_unlike_sites_e": {"Ba1": 1.08, "Ba2": 1.01, "Ba3": 0.98, "Ba4": 1.02}, "mean_basin_volumes_Å3": {"Ba": 34.5, "Cu": 31.6, "In": 41.4}}, "ground_state": {"method": "r²SCAN", "program": "our DFT code", "energy_above_hull_meV_per_atom": 101, "magnetic_order": "none"}, "notes_on_the_results": {"notes": ["The remaining notes are on the crystal's structure and ground state.", "The crystal's relaxation moved far from the starting structure."]}, "run_times": {"this_property": ["Our DFT code, r²SCAN single point with Bader charges (8 atoms, 336 k-points): 90 s on 4 vCPUs (Intel Xeon)."]}}